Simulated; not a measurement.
{"formula": "RaGdF5", "space_group": "C2/c", "property": "magnetic ordering temperature, exchange couplings and magnons", "method": {"name": "r²SCAN fit to collinear orders' energies, with a classical Monte Carlo", "program": "The DFT code and UppASD 6.0.2", "known_error": "Our tests had too few crystals with such spins to give its error."}, "notes": ["These values belong to the calculated collinear order, which may well not be the real one, and another order would have others.", "The couplings are from the energies of collinear orders, with the relaxed crystal held. 15 runs were made, in cells of up to 28 atoms. The k-meshes have 20 to 40 points.", "The model leaves out anisotropy, which can hold a collinear order against a small gain.", "The Curie–Weiss temperature is much rougher than an ordering temperature, and can have the wrong sign where couplings compete.", "A coupling's neighbours are the number of such pairs that an atom of its first site has, on average.", "With the same couplings, quantum spins S would have mean-field and Curie–Weiss temperatures (S + 1)/S times as large as these classical ones.", "The model leaves out the spins' dipolar energy, which matters where they order at a few kelvin.", "The values leave out spin–orbit coupling.", "The remaining notes are on the crystal's structure and ground state.", "Nearly all the compounds of Ra from which the hull is built are copies of like elements' compounds, so a missing competing phase is likelier than usual.", "The gap of a halide in r²SCAN is typically 25 to 35% too narrow, by our tests.", "With spin–orbit coupling a gap in r²SCAN is usually too narrow, so it needn't be nearer the real one than the gap without.", "r²SCAN can choose the wrong magnetic order, or give one to a crystal that really has none."], "caution": "Some of these results are doubtful; see the notes after them.", "values": {"curie_temperature_K": null, "mean_field_temperature_K": null, "curie_weiss_temperature_K": 0.066, "model_keeps_the_order": false, "magnon_bandwidth_meV": null, "mean_spins_with_what_they_induce_μB": {"Gd": 7.0}, "chief_couplings": [{"pair": "Gd–Gd", "distance_Å": 3.87, "neighbours": 2, "J_meV": 0.05}, {"pair": "Gd–Gd", "distance_Å": 4.52, "neighbours": 2, "J_meV": -0.04}, {"pair": "Gd–Gd", "distance_Å": 5.85, "neighbours": 2, "J_meV": 0.0}, {"pair": "Gd–Gd", "distance_Å": 6.03, "neighbours": 2, "J_meV": 0.0}, {"pair": "Gd–Gd", "distance_Å": 6.93, "neighbours": 2, "J_meV": 0.0}, {"pair": "Gd–Gd", "distance_Å": 7.01, "neighbours": 2, "J_meV": 0.0}, {"pair": "Gd–Gd", "distance_Å": 7.38, "neighbours": 2, "J_meV": 0.0}]}, "structure": {"cell": {"a": 4.522, "b": 16.578, "c": 6.032, "beta": 92.45}, "sites": [["Ra", "4e", 0, 0.172, 0.25], ["Gd", "4e", 0, 0.4268, 0.25], ["F", "4e", 0, 0.8833, 0.25], ["F", "8f", 0.0118, 0.3173, 0.0138], ["F", "8f", 0.2247, 0.4659, 0.5909]], "relaxed_in": "r²SCAN", "starting_structure": "a guess, made by putting other elements into another crystal's structure, with its cell estimated from like compounds, by learned potentials and a fit to DFT's volumes"}, "ground_state": {"method": "r²SCAN", "program": "dft", "energy_above_hull_meV_per_atom": 0, "magnetic_order": "ferromagnetic", "kind_of_order_is_decided_in_this_method": false}, "notes_on_the_results": {"notes": ["They are fitted to E = −Σ J e·e over pairs of unit vectors, so a positive J favours parallel spins. There are 7 couplings, out to 7.4 Å, which take in those of longer bonds. The fit has no separate term for one bond within that reach, at 6.05 Å, so its coupling is either missing or taken in by others. The fit misses the energies by 0.00 meV per spin, where those energies span 0.17 meV per spin. One of the orders lies 0.08 meV per spin below the calculated order.", "All of one atom's couplings add up to: Gd +0.02 meV.", "Cooled in UppASD, the model ends in a spiral or canted state, 0.08 meV per spin below this order. That gain is 90.1% of the cooled state's energy. In that state the Gd–Gd pairs at 4.52 Å that are parallel in this order have a mean cosine of −1.00, and the Gd–Gd pairs at 5.85 Å that are parallel in this order have a mean cosine of −1.00.", "In a classical Monte Carlo (UppASD) the cooled state orders at 0.28 K, against 0.67 K in mean field. Since that state isn't the collinear order that was calculated, neither of its temperatures is given as a value. In one direction its order has next to no stiffness, since its layers or chains are hardly coupled or since couplings cancel, and a lone layer or chain of such spins never quite orders. So the Monte Carlo's figure is only an estimate: the temperature at which the order spreads across the finite sample that was simulated, or across one of its layers. Whether and where the real crystal orders would depend on its anisotropy and on quantum fluctuations, which are left out.", "The remaining notes are on the crystal's structure and ground state.", "The magnetic order is undecided, since the lowest states are too close to rank with confidence.", "The gap depends on the order: in r²SCAN and on the same k-points, another state, with opposed spins and no net moment, has a gap that is 0.08 eV wider."]}, "run_times": {"this_property": ["r²SCAN single point, 2 runs (14 atoms, 40 k-points, spin-polarised): 63 to 81 s each on 4 vCPUs (Intel Xeon).", "r²SCAN single point, 13 runs (28 atoms, spin-polarised): from 31 s (20 k-points) to 1.8 min (3×3×3 k-mesh) on 16 vCPUs (Intel Xeon), summing to 13 min.", "UppASD, classical Heisenberg Monte Carlo temperature scan with the model's ground state (2 spins and 14 couplings per cell, supercells of some thousands of spins): 53 s on 16 vCPUs (AMD EPYC).", "Together these used 3.9 vCPU-hours."]}}